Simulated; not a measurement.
{"series": "Thermal ALD from TiBr4 and AlH3(N(CH3)3)", "what_changes": "the film or its face", "about": "These values are gathered from the members' own records, and the series may have further members that aren't given here. A pair of members is compared in the methods that have both. The methods disagree on it if two put it in opposite orders, each by more than any stated margin, and it's otherwise too close to tell if one is within that margin. Signs are counted likewise. A percentage is null where the mean size is within the margin. Agreement between methods doesn't show that they're right.", "quantities": [{"quantity": "the width of the film's window of self-limited growth up to 400 °C, in K (25 for each temperature in it)", "methods_and_checks": ["Our own mean-field simulations of thermal ALD on one face of the film, every 25 °C from 50 to 650 °C, with rate constants from plane-wave DFT: rev-vdW-DF2's structures and vibrations, and each functional's single points. Doses are 10 Pa of the precursor for 2 s and 100 Pa of each co-reactant for 10 s. optB88-vdW is close kin to rev-vdW-DF2, and RPBE has no dispersion, which can give a molecule a false barrier to landing. The model has only the film's own surface and buries free carbon only where a quantity says so, so it can miss the decomposition that ends a real window. It assumes that by-products never return, so that an uphill cycle can run, that a dose of Si or B limits itself, and that just one layer of a compound film can react in a cycle, and mixes freely. It also assumes that H and a co-reactant's own species don't crowd the precursor's, though in DFT's layers they do. Many windows rest on that, so a note gives rev-vdW-DF2's value with shared crowding where it differs. Each cycle has its own list of steps, whose choice can change a carbon-bearing precursor's growth hundreds of times, and decide whether there is any. A full layer can jam, since a step's products need their whole size in it, which can give a false lack of growth. Growth can be very sensitive to those sizes: making one residue 7% smaller cut one cycle's a hundredfold, and giving fragments that differ only in H their own sizes, in place of one, moved some onsets by over 200 K, in several functionals alike. Growth counts as the film's where it's near its composition, the precursor doesn't go on depositing with its residues, and no one foreign solid stays favoured, with over one atom a nm² of its foreign elements on the face, through all the doses (in unlimited growth, the precursor's) of the last cycle, or of most of the last ones where they swing. One usually is after some dose, so a real film may be impure. Growth doesn't count as self-limited where a longer dose of the precursor, or of a co-reactant with Al or Zn, was found to raise the deposit steeply, to several layers. All four functionals put every checked deposition from a halide, a carbonyl or RuO4 too far uphill, by about half of its enthalpy's mean size, so a lack of growth, or etching, may be false even where they agree. This model missed our pass mark against published processes (70% of each outcome right, and temperatures within 50 K, better than guessing their median and 75% in order). So did an earlier version, whose cases guided its changes. It ran at its own doses, on flat faces, and is fitted to no case, but wasn't built blind to any. Growth counted, self-limited or not, at any temperature that the paper tried, unless one foreign solid stayed favoured. The figures are rev-vdW-DF2's. Its new cases are too few for a pass. Of 6 processes that grew the metal, it grew it in 3, but all of those are just old cases with one more dose. In 6 that grew an oxide or a nitride, it grew no metal, but nothing else either. For 7 precursors, its temperatures of decomposition were a mean 219 K from the published ones (42% of the absolute temperature; +162 K with its sign), or 120 K (23%; +40 K) if their carbon can become graphite, against 85 K for guessing their median. Many of the published ones are only upper bounds, and one is disputed. On the old cases, which are no test of the changes, it grew the metal in 19 of the 24 that did (RPBE in 4, and rev-vdW-DF2 in 2 if every adsorbate crowds every other), and wrongly in 3 of the 11 that didn't. It was off by 78 K (16%; +58 K) in 18 lowest reported temperatures of growth, against 47 K for guessing, and by 267 K (50%; +255 K) in 8 of decomposition, or 126 K (24%; +37 K) with graphite, against 86 K. Temperatures outside 50 to 650 °C count as those ends, and without graphite 9 of the 15 precursors didn't decompose below 650 °C. Most of the processes that grew the metal burn the ligands of Ru, Rh or Ir, and none confirms the model's growth from a chloride, or of a silicide or an aluminide. The model also missed our pass mark on published processes for Co, Cu, Ni, Pt, W and four nitrides, with no silicide or aluminide among them. They were listed beforehand, but the model was then changed after runs on closely related cycles, and a few weren't calculated. In rev-vdW-DF2 it grew the metal in 13 of 15 that did (7 if every adsorbate crowds every other, and 4 in RPBE), though two of those were only a Cu precursor's own decomposition. The count stayed at 13 until more of nitrogen's steps were added, which made it 14, but that came after these results had been seen, so the gain is no test. It grew the metal in just 2 of 12 more that had been set aside as poorer tests. It grew a conducting nitride in 2 of 10 that did, and only from 450 °C. Of 28 that gave an oxide, another nitride or nothing, it wrongly grew the conductor in 11 (4 with that crowding), and nothing in 14. With O₂ or O₃ as the only co-reactant, all 12 processes of Co, Cu, Ni and W really gave oxides, but it gave the metal in 7. It was off by a mean 122 K (23% of the absolute temperature; +89 K with its sign) in 11 lowest reported temperatures of growth, most of all on the nitrides, against 79 K for guessing their median. In 11 temperatures of decomposition, many only bounds and none on Cu or Ni, it was off by 264 K (51%; +264 K), or 135 K (26%; +84 K) with graphite, against 66 K. Those figures count as 650 °C the 2 that didn't grow below that, and the 7 that didn't decompose (1 with graphite)."], "members": [{"member": "Al₃Ti(110)", "note": "No calculated solid limits how fast AlH2Br, AlH3 and AlHBr2 can leave, so that volatility is assumed. TiBr3 leaves as fast as its vapour pressure in the model allows at 175 to 200 °C in rev-vdW-DF2; 200 to 275 °C in r²SCAN+rVV10; 200 to 275 °C in optB88-vdW. That rate is an upper bound, and the pressure can be several powers of ten off, so any etching, onset or end of growth there is unsure. In rev-vdW-DF2 at 275 to 375 °C a dose converts or removes nearly all of the main solid in the one layer within reach, so with a deeper reach it might go on. Near or below the simulated amounts of N*, DFT's layers rebuild the face or react, so their saturation is unsure, and a real face may go on reacting.", "rev-vdW-DF2": 0.0, "r²SCAN+rVV10": 0.0, "optB88-vdW": 0.0, "RPBE": 0.0}, {"member": "γ-TiAl(110)", "note": "No calculated solid limits how fast AlH3 and AlH2Br can leave, so that volatility is assumed. TiBr3 leaves as fast as its vapour pressure in the model allows at 175 to 200 °C in rev-vdW-DF2; 200 to 275 °C in r²SCAN+rVV10; 200 to 250 °C in optB88-vdW. That rate is an upper bound, and the pressure can be several powers of ten off, so any etching, onset or end of growth there is unsure. In rev-vdW-DF2 at 250 to 400 °C a dose converts or removes nearly all of the main solid in the one layer within reach, so with a deeper reach it might go on.", "rev-vdW-DF2": 0.0, "r²SCAN+rVV10": 0.0, "optB88-vdW": 0.0, "RPBE": 0.0}], "agreement": {"margin": 25.0, "all methods but RPBE": {"on_each_member's_sign": {"agree": 0, "disagree": 0, "too_close_to_tell": 2}, "on_each_pair's_order": {"agree": 0, "disagree": 0, "too_close_to_tell": 1}}, "all methods": {"on_each_member's_sign": {"agree": 0, "disagree": 0, "too_close_to_tell": 2}, "on_each_pair's_order": {"agree": 0, "disagree": 0, "too_close_to_tell": 1}}, "r²SCAN+rVV10 against rev-vdW-DF2": {"on_each_member's_sign": {"agree": 0, "disagree": 0, "too_close_to_tell": 2}, "on_each_pair's_order": {"agree": 0, "disagree": 0, "too_close_to_tell": 1}, "mean_difference": 0.0, "mean_absolute_difference_as_percent_of_the_mean_size": null, "mean_absolute_difference_in_changes_between_members_as_percent_of_their_mean_size": null}, "optB88-vdW against rev-vdW-DF2": {"on_each_member's_sign": {"agree": 0, "disagree": 0, "too_close_to_tell": 2}, "on_each_pair's_order": {"agree": 0, "disagree": 0, "too_close_to_tell": 1}, "mean_difference": 0.0, "mean_absolute_difference_as_percent_of_the_mean_size": null, "mean_absolute_difference_in_changes_between_members_as_percent_of_their_mean_size": null}, "RPBE against rev-vdW-DF2": {"on_each_member's_sign": {"agree": 0, "disagree": 0, "too_close_to_tell": 2}, "on_each_pair's_order": {"agree": 0, "disagree": 0, "too_close_to_tell": 1}, "mean_difference": 0.0, "mean_absolute_difference_as_percent_of_the_mean_size": null, "mean_absolute_difference_in_changes_between_members_as_percent_of_their_mean_size": null}}}]}